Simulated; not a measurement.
{"property": "how strain changes a point defect's energies", "host": "wurtzite GaN", "formula": "GaN", "defect": "Cu on a site of Ga", "symbol": "Cu_Ga", "method": "Plane-wave PAW DFT, in a supercell of 300 sites with one k-point at Γ, Gaussian smearing of 0.01 eV and no symmetry, at 0 K and without vibrations, dispersion or spin–orbit coupling. Each charge starts from its own lowest site, structure and spin, which a search of many sites, rebonded shapes and random moves had found in r²SCAN and HSE06, without strain. HSE06 relaxed the atoms to 0.005 eV/Å without strain, and to 0.01 at each strain of the series. DD-r²SCAN and r²SCAN each moved the atoms again, without strain. Each method has its own lattice and elastic constants, and its cutoff's middle is 510 eV in HSE06, 570 eV in DD-r²SCAN and 570 eV in r²SCAN. DD-r²SCAN is a dielectric-dependent global hybrid on r²SCAN, whose 18.4% of exact exchange is the inverse of r²SCAN's optical permittivity. G₀W₀ gives only the slope of the host's gap, on r²SCAN's orbitals and lattice and among 6×6×2 k-points, and warned that its gap or screening isn't converged. Each relaxed cell was searched for lower electronic states, with an open shell's net spin held. A strained one starts from the unstrained structure and magnetic order, so another form may come lower under strain. Dipoles come from the stress less the perfect supercell's, averaged over the defect's own symmetry. Charged formation energies have Kumagai and Oba's correction, with r²SCAN's static permittivity and its slope in the strain. Their dipoles take the band edge's own slope, in place of the program's estimated offset.", "known_error": "Against measurements, and as a share of their mean size, HSE06 missed the volumes of 12 dopants in Si, Ge, GaAs and diamond by 20% on average, the pressure shifts of 16 levels in Si, Ge, GaAs and InP by 19%, and the traceless dipoles of 6 defects in Si and diamond by 26%, with every clear sign right. Most of those levels' shifts are largely the band's own. No other host was checked, and so no oxide or nitride.", "definitions": "Strain and stress are positive in tension. The conventional cell's a lies along x and its b in the plane of x and y, and tensors are listed as xx, yy, zz, yz, xz and xy. The elastic dipole is minus the formation energy's slope in the strain, with the atoms' chemical potentials fixed. The relaxation volume is that energy's slope in the pressure, where 1 Å³ is 6.24 meV/GPa. It's the crystal's change of volume at a fixed number of sites. An atom's listed neighbours are only its nearest, and may leave out bonds that are over about a tenth longer. A charged defect's values depend on where its electrons go, and have the Fermi level tied to the valence band's top unless they name the conduction band. Where a strain splits either edge, dipoles and slopes take its mean, while the series takes the highest valence state and the lowest conduction one. Under biaxial strain the crystal is a film on the named plane with a free face, and under uniaxial stress a bar along the named direction with free sides, both by linear elasticity. Planes or directions that are alike in HSE06 are listed apart where another method tells them apart. They may be alike only by chance. Otherwise that method's state has less symmetry, or a slight distortion was averaged away in HSE06, and then which of them is singled out is arbitrary. Slopes are for the printed orientation under each equivalent plane or direction. The series takes at each sign the one that lowers the energy most, as if the defect could turn. Each charge is oriented and turned by itself, so the difference of two charges' printed slopes needn't be a level's. The values hold only for the printed form and its copies under the host's symmetry. Any form on an unlike site or along an unlike bond (basal instead of along c, or the reverse) wasn't strained, though it can lie close in energy and have slopes of the other sign.", "notes": ["By the search it can also take the charge -2, at which it wasn't strained.", "In DD-r²SCAN the dipole of the charge 0 has other axes than in HSE06, so that state has turned or taken another distortion.", "At a biaxial strain of -1% in HSE06, the charge 0 may have changed its form, as its energy is 51 meV lower than the stresses account for.", "At some strains the program doubted the state or energy of the charge 0 (changed_orbitals).", "At a biaxial strain of -2% in HSE06, the charge -1 may have changed its form, as its energy is 64 meV lower than the stresses account for.", "At some strains the program doubted the state or energy of the charge -1 (changed_orbitals)."], "host_crystal": {"space_group": "P6_3mc", "a_b_c_Å": {"HSE06": [3.185, 3.185, 5.178], "DD-r²SCAN": [3.171, 3.171, 5.157], "r²SCAN": [3.184, 3.184, 5.184]}, "volume_per_atom_Å3": {"HSE06": 11.37, "DD-r²SCAN": 11.23, "r²SCAN": 11.38}, "bulk_modulus_GPa": {"HSE06": 199, "DD-r²SCAN": 209, "r²SCAN": 196}, "elastic_constants_in_HSE06_GPa": {"C11": 368, "C12": 134, "C13": 96, "C33": 402, "C44": 101, "C66": 117}, "band_gap_eV": {"HSE06": 3.22, "DD-r²SCAN": 3.81, "r²SCAN": 2.37}, "gap_under_pressure_meV_per_GPa": {"HSE06": 38.6, "DD-r²SCAN": 37.6, "r²SCAN": 35.7, "G₀W₀": 46.2}, "dipole_to_add_per_unit_charge_for_the_conduction_band_in_HSE06_eV": [5.9, 5.9, 11.2, 0.0, 0.0, 0.0]}, "states": [{"charge": 1, "net_spin_μB": 3, "structure_in_HSE06": {"point_group_within_0.04_Å": "3m", "in_words": "One Cu has 4 N at 1.95 to 1.96 Å, and lies on a site of Ga, which in the perfect crystal has 4 neighbours at a mean 1.95 Å. The largest moments, in μB, are 0.89 on Cu, 0.38 on N, 0.38 on N and 0.38 on N.", "nearest_atoms_Å": ["Cu 0.00 0.00 0.00", "N 0.00 0.00 1.95", "N 1.60 -0.93 -0.64", "N 0.00 1.85 -0.64", "N -1.60 -0.93 -0.64"]}, "Bader_charges_and_volumes_in_HSE06": "Cu +1.04 e and 10.2 Å³; the perfect host's Ga +1.69 e and 9.1 Å³; the perfect host's N -1.69 e and 13.7 Å³", "elastic_dipole_eV": {"HSE06": [1.7, 1.7, -0.8, 0.0, 0.0, 0.0], "DD-r²SCAN": [1.7, 1.7, -1.0, 0.0, 0.0, 0.0], "r²SCAN": [1.2, 1.2, -1.2, 0.0, 0.0, 0.0]}, "relaxation_volume_Å3": {"HSE06": 0.7, "DD-r²SCAN": 0.6, "r²SCAN": 0.3}, "relaxation_volume_with_the_Fermi_level_at_the_conduction_band_Å3": {"HSE06": 6.9, "DD-r²SCAN": 6.6, "r²SCAN": 6.0}, "slopes_of_the_formation_energy": {"meV_per_%_of_biaxial_strain": {"(0 0 1)": {"HSE06": -37, "DD-r²SCAN": -38, "r²SCAN": -30}}, "meV_per_%_of_strain_under_uniaxial_stress": {"[1 0 0], [1 1 0], [0 1 0]": {"HSE06": -13, "DD-r²SCAN": -13, "r²SCAN": -10}}}}, {"charge": 0, "net_spin_μB": 2, "structure_in_HSE06": {"point_group_within_0.04_Å": "m", "in_words": "One Cu has 4 N at 1.96 to 2.00 Å, and lies on a site of Ga, which in the perfect crystal has 4 neighbours at a mean 1.95 Å. The largest moments, in μB, are 0.86 on Cu, 0.30 on N, 0.28 on N and 0.14 on N.", "nearest_atoms_Å": ["Cu 0.00 0.00 0.00", "N 1.57 -1.01 -0.59", "N -0.10 1.86 -0.59", "N -0.05 -0.02 1.99", "N -1.65 -0.95 -0.60"]}, "Bader_charges_and_volumes_in_HSE06": "Cu +1.07 e and 10.2 Å³", "elastic_dipole_eV": {"HSE06": [-0.1, 2.7, -1.6, 0.0, 0.1, -2.5], "DD-r²SCAN": [1.9, -0.2, -1.0, 0.7, -1.2, -1.8], "r²SCAN": [-0.3, 2.5, -1.5, 0.1, 0.1, -2.4]}, "relaxation_volume_Å3": {"HSE06": 0.3, "DD-r²SCAN": 0.2, "r²SCAN": 0.2}, "slopes_of_the_formation_energy": {"meV_per_%_of_biaxial_strain": {"(0 0 1)": {"HSE06": -33, "DD-r²SCAN": -22, "r²SCAN": -30}}, "meV_per_%_of_strain_under_uniaxial_stress": {"[1 0 0]": {"HSE06": 8, "DD-r²SCAN": -21, "r²SCAN": 8}, "[1 1 0]": {"HSE06": 8, "DD-r²SCAN": 21, "r²SCAN": 8}, "[0 1 0]": {"HSE06": -49, "DD-r²SCAN": -21, "r²SCAN": -47}}}}, {"charge": -1, "net_spin_μB": 1, "structure_in_HSE06": {"point_group_within_0.04_Å": "3m", "in_words": "One Cu has 4 N at 1.96 to 2.04 Å, and lies on a site of Ga, which in the perfect crystal has 4 neighbours at a mean 1.95 Å. The largest moments, in μB, are 0.73 on Cu and 0.12 on N.", "nearest_atoms_Å": ["Cu 0.00 0.00 0.00", "N 0.00 0.00 1.96", "N 1.67 -0.96 -0.67", "N 0.00 1.93 -0.67", "N -1.67 -0.96 -0.67"]}, "Bader_charges_and_volumes_in_HSE06": "Cu +1.01 e and 10.7 Å³", "elastic_dipole_eV": {"HSE06": [2.3, 2.3, 1.6, 0.0, 0.0, 0.0], "DD-r²SCAN": [2.3, 2.3, 1.7, 0.0, 0.0, 0.0], "r²SCAN": [1.8, 1.8, 0.8, 0.0, 0.0, 0.0]}, "relaxation_volume_Å3": {"HSE06": 1.7, "DD-r²SCAN": 1.6, "r²SCAN": 1.2}, "relaxation_volume_with_the_Fermi_level_at_the_conduction_band_Å3": {"HSE06": -4.5, "DD-r²SCAN": -4.4, "r²SCAN": -4.5}, "slopes_of_the_formation_energy": {"meV_per_%_of_biaxial_strain": {"(0 0 1)": {"HSE06": -39, "DD-r²SCAN": -37, "r²SCAN": -32}}, "meV_per_%_of_strain_under_uniaxial_stress": {"[1 0 0], [1 1 0], [0 1 0]": {"HSE06": -13, "DD-r²SCAN": -12, "r²SCAN": -11}}}}], "levels": [{"transition": "(+1/0)", "above_the_valence_band_eV": {"HSE06": 0.36, "DD-r²SCAN": 0.56, "r²SCAN": 0.23}, "growth_of_its_distance_from_the_valence_band_meV_per_GPa": {"HSE06": -3, "DD-r²SCAN": -3, "r²SCAN": -1}, "growth_of_its_distance_from_the_conduction_band_meV_per_GPa": {"HSE06": 41, "DD-r²SCAN": 40, "r²SCAN": 36}}, {"transition": "(0/-1)", "above_the_valence_band_eV": {"HSE06": 1.03, "DD-r²SCAN": 1.32, "r²SCAN": 0.97}, "growth_of_its_distance_from_the_valence_band_meV_per_GPa": {"HSE06": 9, "DD-r²SCAN": 9, "r²SCAN": 6}, "growth_of_its_distance_from_the_conduction_band_meV_per_GPa": {"HSE06": 30, "DD-r²SCAN": 29, "r²SCAN": 29}}], "agreement_of_the_methods": "Each of the defect's volumes and slopes has 3 methods. Of the 14 that aren't close to zero, they differ on the sign of 1 (the uniaxial slope for the charge 0 on [1 0 0]), and their range is a median 21% of the largest size. They agree on the order of the charges' volumes.", "series_in_HSE06": {"hydrostatic_pressure": {"volume_change_%": [-1.5, 0.0, 1.5], "pressure_GPa": [3.09, 0.0, -2.88], "band_gap_eV": [3.341, 3.225, 3.11], "charge_+1": {"change_in_formation_energy_meV": [11, 0, -13], "the_same_at_the_conduction_band_meV": [127, 0, -128], "mean_distance_from_Cu_to_its_4_nearest_N_Å": [1.943, 1.956, 1.97]}, "charge_0": {"change_in_formation_energy_meV": [4, 0, -6], "mean_distance_from_Cu_to_its_4_nearest_N_Å": [1.963, 1.976, 1.988]}, "charge_-1": {"change_in_formation_energy_meV": [30, 0, -32], "mean_distance_from_Cu_to_its_4_nearest_N_Å": [2.009, 2.021, 2.033]}, "(+1/0)_above_the_valence_band_eV": [0.35, 0.357, 0.365], "(0/-1)_above_the_valence_band_eV": [1.057, 1.031, 1.005]}, "biaxial_strain_on_(0 0 1)": {"strain_%": [-2.0, -1.0, 0.0, 1.0, 2.0], "stress_GPa": [-9.77, -4.71, 0.0, 4.37, 8.4], "volume_change_per_unit_strain": 1.52, "band_gap_eV": [3.321, 3.282, 3.225, 3.094, 2.944], "rise_of_the_valence_top_beyond_its_mean_slope_meV": [15, 4, 0, 62, 137], "charge_+1": {"change_in_formation_energy_meV": [67, 36, 0, 19, 40], "the_same_at_the_conduction_band_meV": [163, 93, 0, -112, -241], "mean_distance_from_Cu_to_its_4_nearest_N_Å": [1.93, 1.943, 1.956, 1.97, 1.985]}, "charge_0": {"change_in_formation_energy_meV": [-138, -67, 0, -36, -77], "mean_distance_from_Cu_to_its_4_nearest_N_Å": [1.949, 1.961, 1.976, 1.989, 2.003]}, "charge_-1": {"change_in_formation_energy_meV": [-39, 33, 0, -103, -223], "mean_distance_from_Cu_to_its_4_nearest_N_Å": [1.994, 2.008, 2.021, 2.034, 2.047]}, "(+1/0)_above_the_valence_band_eV": [0.153, 0.255, 0.357, 0.302, 0.24], "(0/-1)_above_the_valence_band_eV": [1.13, 1.13, 1.031, 0.964, 0.885]}, "uniaxial_stress_along_[1 0 0]_unless_another_is_named": {"strain_%": [-1.0, 0.0, 1.0], "stress_GPa": [-3.15, 0.0, 3.02], "volume_change_per_unit_strain": 0.52, "band_gap_eV": [3.206, 3.225, 3.166], "rise_of_the_valence_top_beyond_its_mean_slope_meV": [39, 0, 36], "charge_+1": {"change_in_formation_energy_meV": [50, 0, 21], "the_same_at_the_conduction_band_meV": [31, 0, -38], "mean_distance_from_Cu_to_its_4_nearest_N_Å": [1.952, 1.956, 1.961]}, "charge_0": {"direction": ["[1 0 0]", null, "[0 1 0]"], "change_in_formation_energy_meV": [-25, 0, -50], "mean_distance_from_Cu_to_its_4_nearest_N_Å": [1.97, 1.976, 1.98]}, "charge_-1": {"change_in_formation_energy_meV": [-29, 0, -53], "mean_distance_from_Cu_to_its_4_nearest_N_Å": [2.016, 2.021, 2.025]}, "(+1/0)_above_the_valence_band_eV": [0.283, 0.357, 0.287], "(0/-1)_above_the_valence_band_eV": [1.026, 1.031, 1.028]}}, "run_times": ["HSE06 relaxation and search for lower states of the perfect supercell, in the DFT code (300 atoms): 44 s on one H100.", "HSE06 relaxation and search for lower states, in the DFT code, 5 runs (300 atoms): 55 to 125 s each on one H200.", "HSE06 relaxations and searches for lower states under strain of the perfect supercell, in the DFT code, 4 runs (300 atoms): 83 to 145 s each on one H200.", "HSE06 relaxations and searches for lower states under strain, in the DFT code, 3 runs (300 atoms): 320 to 678 s each on one H200.", "DD-r²SCAN relaxation and search for lower states of the perfect supercell, in the DFT code (300 atoms): 58 s on one H200.", "DD-r²SCAN relaxation and search for lower states, in the DFT code, 3 runs (300 atoms): 72 to 208 s each on one H200.", "r²SCAN relaxation and search for lower states of the perfect supercell, in the DFT code (300 atoms): 103 s on 32 vCPUs (AMD EPYC).", "r²SCAN relaxation and search for lower states, in the DFT code, 3 runs (300 atoms): 224 to 374 s each on 32 vCPUs (AMD EPYC, Intel Xeon)."]}